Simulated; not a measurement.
{"formula": "Fr2NaGa3F12", "space_group": "R-3m", "property": "Bader charges", "method": {"name": "r²SCAN, with Bader's analysis of the density", "program": "our DFT code", "known_error": "In our tests on over 100 crystals, our DFT code's and VASP's mean charges of an element differed by 0.01 e in the median, and by about 0.3 e at most, in perchlorates, where our DFT code's match a calculation with all the electrons."}, "notes": ["A Bader charge is not an oxidation state: in a salt it's usually smaller, and in an alloy it also counts how the atoms share the space.", "Our own script averages the atoms' charges, and gives any maximum of the density on a bond between two like atoms of a non-metal or metalloid to those atoms.", "The values leave out spin–orbit coupling.", "The remaining notes are on the crystal's structure and ground state.", "Nearly all the compounds of Fr from which the hull is built are copies of like elements' compounds, so a missing competing phase is likelier than usual.", "The gap of a halide in r²SCAN is typically 25 to 35% too narrow, by our tests."], "structure": {"cell": {"a": 7.341, "c": 18.431}, "sites": [["Fr", "6c", 0, 0, 0.3776], ["Na", "3a", 0, 0, 0], ["Ga", "9d", 0.5, 0, 0.5], ["F", "18h", 0.1272, 0.8728, 0.1771], ["F", "18h", 0.1488, 0.8512, 0.9318]], "relaxed_in": "r²SCAN", "starting_structure": "a guess, made by putting other elements into another crystal's structure, with its cell estimated from like compounds, by learned potentials and a fit to DFT's volumes"}, "values": {"mean_charges_e": {"Fr": 0.96, "Na": 0.91, "Ga": 2.21, "F": -0.79}, "mean_basin_volumes_Å3": {"Fr": 41.0, "Na": 7.9, "Ga": 6.4, "F": 14.8}}, "ground_state": {"method": "r²SCAN", "program": "our DFT code", "energy_above_hull_meV_per_atom": 0, "magnetic_order": "none"}, "run_times": {"this_property": ["Our DFT code, r²SCAN single point with Bader charges (18 atoms, 5×5×5 k-mesh): 25 s on 4 vCPUs (Intel Xeon)."]}}